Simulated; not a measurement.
{"material": "Pca2₁ HfO₂(100) on I4/mmm Sr₄As₂O(001)", "family": "junctions of semiconductors and insulators", "design": {"substrate": "Sr4As2O", "film": "HfO2 Pca2_1", "fit": 1}, "method": "One abrupt interface between two stoichiometric slabs in vacuum, at 0 K, with the film strained to the substrate. Indices are on the axes of each space group's standard setting. Each crystal was relaxed beforehand in r²SCAN+rVV10 in VASP. The learned potential PET-MAD ranked its faces and endings, and with D3 chose the arrangement, and but for magnetic metals and some other magnets set the film's thinning and inner displacements and each slab's far face, which DFT holds as they are. r²SCAN+rVV10 in our DFT code (PAW, 480 eV, dipole correction) relaxed up to 6 Å on each side of the interface, and the same atoms of each slab alone, for up to three pairs of endings. The values are those of the pair with the highest work of separation less the cost of its two cuts, which is the potential's less what the bare slabs gain in DFT. Band edges are those of the unstrained bulk crystals in HSE06, plus any spin–orbit shift from r²SCAN in VASP, lined up by the atoms' potentials in each slab's middle, and followed to the interface along any field there.", "check_against_measurements": {"summary": "The valence offsets were compared with published measurements on 103 pairs, whatever face was measured, and the conduction offsets on 40, many of them derived from measured gaps. They were 0.91 and 0.93 eV off (root mean square). Half of the valence offsets were within 0.38 eV, but 19 missed by over 1 eV, and the worst by 3.9 eV. Sorted afterwards, those with a face that is said to be made neutral by a partly filled plane, or with a warning of a field, did no better than predicting no change, and those with a gap of over 6 eV were about 1.2 eV off. The work and the dipole are unchecked. About a fifth of the library was added after this comparison: most of its magnets, ordered alloys and semimetals, every crystal of over 24 atoms, and those with Pr, Nd or a noble gas.", "properties": {"valence offset": {"bar": "missed, with a mean error in a change of 0.92 eV, against a bar of 0.35 and 1.76 for predicting no change", "least_change_taken_as_resolved": "0.95 eV"}, "conduction offset": {"bar": "missed, with a mean error in a change of 0.70 eV, against a bar of 0.35 and 1.42 for predicting no change", "least_change_taken_as_resolved": "0.95 eV"}}}, "known_limit": "Our DFT code often warns that a k-mesh, which is shifted off Γ, lacks the crystal's symmetry. For 107 bulk crystals with that warning, the HSE06 gaps were within 0.1 eV of VASP's. Its effect on the slabs is untested.", "warnings": ["Nothing tests how far the two crystals would react in time, or whether this interface could be grown. Other faces, endings or oxygen contents can give very different values."], "caution": "Some of these results are doubtful; see the notes after them.", "substrate": {"formula": "Sr4As2O", "space_group": "I4/mmm", "lattice_lengths_A": [4.839, 4.839, 16.302], "face": "(001)", "cells_in_the_ending": 1, "outer_planes_before_relaxing": "Sr, As at 0.6 Å, Sr₂O at 2.8 Å", "on_the_relaxed_bare_face": "each element's outermost atom lies at a depth of 0.0 Å for Sr, 0.5 Å for As and 2.6 Å for O", "hse06_gap_eV": 1.75, "r2scan_rvv10_gap_without_spin_orbit_coupling_eV": 1.52, "spin_orbit_coupling_included": true, "bare_ionisation_energy_eV": 3.72, "bare_electron_affinity_eV": 1.97}, "film": {"formula": "HfO2", "space_group": "Pca2_1", "lattice_lengths_A": [5.223, 5.015, 5.037], "face": "(100)", "cells_in_the_ending": 1, "outer_planes_before_relaxing": "O, O at 0.5 Å, Hf at 1.1 Å, Hf at 1.4 Å (the cut goes through a plane of O₂, and leaves it partly filled, with O)", "on_the_relaxed_bare_face": "each element's outermost atom lies at a depth of 0.0 Å for O and 1.0 Å for Hf", "note": "The lattice lengths are the unstrained crystal's, and the bare levels the strained film's.", "hse06_gap_eV": 6.04, "r2scan_rvv10_gap_without_spin_orbit_coupling_eV": 4.95, "spin_orbit_coupling_included": true, "bare_ionisation_energy_eV": 8.81, "bare_electron_affinity_eV": 2.77}, "fit": "1 cell of HfO₂(100) on 1 of Sr₄As₂O(001), with [001] along [010], in 23.4 Å² and 63 atoms; the film is strained by −3.5% and −3.9% in the plane and +3.0% along its normal", "values": {"valence_offset_eV": -3.6, "conduction_offset_eV": 0.69, "work_of_separation_J_per_m2": 1.27, "shortest_distance_across_A": 2.5, "interface_dipole_eV": 1.49, "alignment": "straddling (type I), with the lower conduction edge in Sr₄As₂O and the higher valence edge in Sr₄As₂O"}, "standard_errors": {}, "definitions": {"valence_offset_eV": "The film's valence edge less the substrate's.", "conduction_offset_eV": "The film's conduction edge less the substrate's.", "work_of_separation_J_per_m2": "The energy to part the interface into two relaxed slabs, with the film still strained.", "shortest_distance_across_A": "The shortest distance between an atom of the substrate and one of the film.", "interface_dipole_eV": "How far joining raises the film's levels against the substrate's, from where a common vacuum level puts them."}, "search": ["the learned potential PET-MAD, with D3's dispersion, relaxed 32 placings, and has a work of separation of 1.37 J/m² for this one", "Sr₄As₂O ends, before relaxing and in one cell of its face, in Sr, As at 0.6 Å, Sr₂O at 2.8 Å", "HfO₂ ends, before relaxing and in one cell of its face, in O, O at 0.5 Å, Hf at 1.1 Å, Hf at 1.4 Å (the cut goes through a plane of O₂, and leaves it partly filled, with O)"], "other_endings": [], "bonding": "shortest distance across 2.50 Å (O–Sr, the film's atom first); contacts within 1.17 times their covalent radii and 0.7 Å of both atoms' shortest: O–Sr 8.5 per nm² at 2.50–2.51 Å, Hf–As 4.3 per nm² at 2.97 Å", "structure": {"cell_A": [[4.839, 0.0, 0.0], [0.0, 4.839, 0.0], [0.0, 0.0, 56.0]], "symbols": "Sr As Sr Sr O As Sr Sr As Sr Sr O As Sr Sr As Sr Sr O As Sr O O Hf Hf O O O O Hf Hf O O O O Hf Hf O O O O Hf Hf O O O O Hf Hf O O O O Hf Hf O O O O Hf Hf O O", "substrate_atoms": 21, "positions_from_the_learned_potential_A": [[0.0, 0.01, 6.81], [2.42, 2.41, 7.35], [2.42, 4.84, 9.54], [4.84, 2.42, 9.55], [4.84, 4.84, 9.42], [2.42, 2.42, 11.8], [4.84, 4.84, 12.41], [2.42, 2.42, 14.91], [0.0, 0.0, 15.52], [0.0, 2.42, 17.74], [2.42, 0.0, 17.74], [2.42, 2.42, 17.74], [0.0, 0.0, 19.95], [2.42, 2.42, 20.56], [0.0, 0.0, 23.06], [2.42, 2.42, 23.67], [2.42, 4.84, 25.88], [4.84, 2.42, 25.88], [0.0, 4.84, 25.76], [2.42, 2.42, 28.08], [0.0, 4.83, 28.66], [1.28, 1.22, 49.19], [3.44, 3.71, 48.99], [0.02, 0.06, 48.23], [2.38, 2.38, 47.98], [0.79, 3.38, 47.32], [3.67, 1.08, 47.0], [1.25, 1.06, 46.53], [3.14, 3.34, 46.11], [0.03, 2.36, 45.55], [2.44, 0.11, 45.18], [0.64, 4.03, 44.65], [3.68, 1.45, 44.14], [1.26, 1.47, 43.9], [3.01, 4.05, 43.33], [0.04, 0.12, 42.85], [2.46, 2.34, 42.47], [0.6, 3.24, 41.99], [3.68, 0.99, 41.38], [1.26, 0.99, 41.25], [3.02, 3.24, 40.64], [0.04, 2.34, 40.16], [2.46, 0.12, 39.78], [0.59, 4.05, 39.3], [3.68, 1.47, 38.69], [1.26, 1.47, 38.56], [3.01, 4.05, 37.95], [0.04, 0.12, 37.47], [2.46, 2.34, 37.09], [0.6, 3.24, 36.61], [3.67, 1.02, 36.06], [1.28, 1.0, 35.67], [3.06, 3.3, 35.24], [4.83, 2.38, 34.81], [2.47, 0.08, 34.27], [0.79, 3.85, 33.73], [3.94, 1.19, 33.49], [1.58, 1.26, 32.49], [3.19, 3.72, 32.39], [0.02, 4.84, 32.02], [2.44, 2.42, 31.11], [0.9, 3.69, 30.66], [3.96, 1.15, 30.65]], "relaxed_positions_A": [[0.0, 0.01, 6.81], [2.42, 2.41, 7.35], [2.42, 4.84, 9.54], [4.84, 2.42, 9.55], [4.84, 4.84, 9.42], [2.42, 2.42, 11.8], [4.84, 4.84, 12.41], [2.42, 2.42, 14.91], [0.0, 0.0, 15.52], [0.0, 2.42, 17.74], [2.42, 0.0, 17.74], [2.42, 2.42, 17.74], [0.0, 0.0, 19.95], [2.42, 2.42, 20.56], [0.0, 0.0, 23.06], [2.42, 2.42, 23.67], [2.42, 4.84, 25.87], [4.84, 2.42, 25.86], [-0.0, 4.84, 25.82], [2.42, 2.42, 28.11], [-0.0, 4.84, 28.62], [1.31, 1.22, 49.16], [3.47, 3.71, 48.96], [0.05, 0.06, 48.2], [2.41, 2.38, 47.95], [0.82, 3.38, 47.29], [3.7, 1.08, 46.97], [1.28, 1.06, 46.5], [3.17, 3.34, 46.09], [0.06, 2.37, 45.52], [2.47, 0.12, 45.15], [0.67, 4.03, 44.62], [3.7, 1.46, 44.11], [1.28, 1.47, 43.87], [3.04, 4.06, 43.3], [0.07, 0.13, 42.82], [2.49, 2.34, 42.44], [0.63, 3.24, 41.96], [3.71, 0.99, 41.35], [1.29, 0.99, 41.22], [3.05, 3.24, 40.61], [0.07, 2.34, 40.13], [2.49, 0.13, 39.75], [0.62, 4.06, 39.27], [3.71, 1.47, 38.66], [1.29, 1.47, 38.53], [3.04, 4.06, 37.92], [0.07, 0.13, 37.44], [2.49, 2.34, 37.06], [0.63, 3.24, 36.58], [3.7, 1.02, 36.07], [1.31, 1.0, 35.66], [3.08, 3.3, 35.23], [4.85, 2.37, 34.78], [2.47, 0.06, 34.22], [0.78, 3.86, 33.72], [3.94, 1.19, 33.49], [1.57, 1.27, 32.49], [3.18, 3.72, 32.38], [0.01, 4.85, 31.99], [2.43, 2.43, 31.08], [0.89, 3.68, 30.67], [3.96, 1.16, 30.65]], "largest_force_eV_per_A": 0.007}, "notes_on_the_results": {"warnings": ["In the slab of HfO₂, the elements' potentials have shifted from the bulk's by amounts that differ by 0.33 eV, and their mean places its edges.", "HfO₂'s bare levels, and so the dipole, are those of its partly filled plane, and may be far from a real surface's. So may the line-up, where the crystals hardly bond."]}, "run_times": ["structure search with the learned potential PET-MAD and D3 (63 atoms): 197 s on 16 vCPUs (AMD EPYC).", "r²SCAN+rVV10 potentials and edges of a bulk crystal in our DFT code, 2 runs (7 to 12 atoms): 9 to 10 s each on 16 vCPUs (Intel Xeon).", "HSE06 band edges of a bulk crystal in our DFT code, 2 runs (7 to 12 atoms): 8 to 11 s each on 16 vCPUs (AMD EPYC).", "r²SCAN+rVV10 relaxation of a slab in our DFT code, 3 runs (21 to 63 atoms): 79 to 370 s each on 16 vCPUs (Intel Xeon).", "r²SCAN+rVV10 single point of a slab in our DFT code, 3 runs (21 to 63 atoms): 14 to 237 s each on 16 vCPUs (AMD EPYC, Intel Xeon)."]}